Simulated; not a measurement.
{"material": "amorphous Si₅₈Al₂₄Y₁₈ oxide", "family": "silicate, aluminate and oxynitride glasses", "design": {"Al": 24, "Mg": 0, "Sr": 0, "La": 0, "Y": 18, "Sc": 0, "Ta": 0, "Ti": 0, "nitrogen": 0}, "nominal_atomic_percent": {"Si": 20.79, "Al": 8.6, "Y": 6.45, "O": 64.16}, "method": "One small cell of this glass, which a learned potential quenched from the melt. r²SCAN in the DFT code relaxed the atoms without spin, in a cell whose volume the potential had set, and HSE06 was run on the result. A gap lies between a cell's highest filled and lowest empty levels at Γ, so tail and defect states count. The formation energy is from the elements' crystals and O₂ and N₂ molecules, with no correction. The quench is many orders of magnitude faster than any real melt's, and the glass has no hydrogen or pores, so a deposited film may be denser or lighter. This composition may crystallise or unmix when it is really melted.", "check_against_measurements": "None of these values has been checked against measurements.", "atoms_in_the_cell": {"Al": 7, "O": 50, "Si": 16, "Y": 5}, "shows_crystalline_order": false, "formation_energy_ev_per_atom": -3.096, "r2scan_gap_ev": 4.556, "hse06_gap_ev": 5.607, "relaxation": {"converged": true, "steps": 7, "energy_change_ev": -0.09, "largest_force_left_ev_per_angstrom": 0.045}, "structure_from_the_learned_potential": {"cubic_cell_side_angstrom": 10.275, "positions_angstrom": {"Al": [[9.31, 10.22, 4.246], [3.161, 0.294, 0.14], [3.928, 10.001, 7.445], [5.851, 9.035, 9.762], [0.614, 6.825, 7.976], [9.316, 3.581, 0.132], [4.498, 5.857, 3.217]], "O": [[0.352, 4.66, 0.165], [5.694, 1.648, 3.778], [2.499, 1.483, 4.944], [6.788, 10.17, 8.822], [7.421, 3.289, 2.725], [3.267, 9.752, 1.757], [9.146, 3.261, 8.563], [1.947, 5.879, 8.7], [7.979, 1.408, 6.995], [2.581, 8.421, 4.571], [7.932, 4.649, 0.634], [2.31, 0.339, 7.239], [6.268, 2.457, 8.589], [0.248, 7.876, 3.96], [8.266, 8.793, 4.182], [8.408, 1.512, 4.22], [0.893, 3.637, 3.682], [6.628, 7.516, 9.526], [3.464, 2.021, 0.031], [9.498, 2.041, 0.839], [5.455, 3.541, 0.9], [1.88, 5.998, 4.009], [0.315, 10.205, 5.409], [8.692, 4.14, 6.23], [4.167, 9.683, 9.205], [1.462, 6.936, 0.736], [9.101, 7.528, 1.909], [4.484, 6.566, 4.916], [5.22, 0.867, 6.854], [2.952, 4.62, 0.62], [0.037, 8.287, 8.723], [7.522, 0.75, 1.91], [7.032, 4.889, 8.212], [1.473, 9.989, 10.249], [2.558, 4.189, 5.799], [5.195, 4.018, 6.548], [4.956, 9.051, 3.852], [8.682, 5.977, 4.056], [4.429, 4.262, 8.901], [10.037, 0.033, 2.58], [3.675, 4.252, 3.516], [9.385, 5.927, 8.195], [3.93, 7.275, 2.307], [9.185, 9.707, 0.239], [0.373, 2.196, 6.535], [6.051, 5.515, 2.502], [10.023, 0.743, 8.493], [5.682, 9.134, 1.218], [1.336, 6.925, 6.392], [4.263, 8.507, 6.566]], "Si": [[6.665, 4.316, 1.655], [7.145, 1.694, 3.182], [6.572, 1.068, 7.789], [8.553, 4.637, 7.705], [1.702, 5.514, 0.059], [4.172, 8.188, 4.984], [4.536, 8.793, 2.261], [9.061, 0.606, 1.388], [0.116, 9.756, 9.385], [9.437, 1.887, 7.554], [8.923, 7.458, 3.522], [5.78, 3.872, 8.033], [2.177, 4.398, 4.224], [1.417, 0.96, 5.997], [1.449, 7.297, 4.841], [4.032, 3.524, 0.1]], "Y": [[3.521, 5.607, 6.99], [4.325, 2.469, 5.142], [9.143, 3.883, 4.218], [8.442, 6.973, 10.214], [1.277, 8.614, 1.961]]}}, "structure_relaxed_by_dft": {"cubic_cell_side_angstrom": 10.275, "positions_angstrom": {"Al": [[9.301, 10.194, 4.26], [3.16, 0.302, 0.142], [3.917, 9.989, 7.461], [5.851, 9.05, 9.787], [0.611, 6.841, 7.959], [9.315, 3.568, 0.129], [4.498, 5.879, 3.2]], "O": [[0.335, 4.672, 0.165], [5.692, 1.606, 3.758], [2.517, 1.447, 5.005], [6.781, 10.169, 8.821], [7.407, 3.276, 2.729], [3.27, 9.772, 1.762], [9.132, 3.26, 8.561], [1.947, 5.904, 8.704], [7.971, 1.391, 6.996], [2.588, 8.45, 4.569], [7.916, 4.625, 0.633], [2.275, 0.263, 7.268], [6.276, 2.461, 8.585], [0.257, 7.89, 3.919], [8.252, 8.775, 4.188], [8.411, 1.503, 4.214], [0.92, 3.65, 3.674], [6.608, 7.525, 9.549], [3.473, 2.025, 10.259], [9.514, 2.038, 0.848], [5.435, 3.523, 0.92], [1.894, 6.024, 4.006], [0.298, 10.176, 5.435], [8.673, 4.102, 6.221], [4.171, 9.678, 9.219], [1.479, 6.924, 0.77], [9.053, 7.531, 1.899], [4.464, 6.576, 4.914], [5.193, 0.879, 6.872], [2.941, 4.613, 0.607], [0.027, 8.287, 8.733], [7.535, 0.738, 1.911], [7.043, 4.906, 8.203], [1.479, 9.988, 10.236], [2.576, 4.21, 5.784], [5.19, 4.028, 6.551], [4.963, 9.062, 3.867], [8.705, 5.976, 4.03], [4.459, 4.279, 8.912], [10.045, 0.041, 2.595], [3.681, 4.28, 3.5], [9.391, 5.919, 8.168], [3.935, 7.304, 2.307], [9.205, 9.697, 0.257], [0.38, 2.169, 6.549], [6.05, 5.529, 2.469], [9.995, 0.737, 8.504], [5.69, 9.155, 1.24], [1.348, 6.952, 6.387], [4.272, 8.505, 6.569]], "Si": [[6.655, 4.301, 1.662], [7.149, 1.672, 3.185], [6.562, 1.062, 7.79], [8.555, 4.632, 7.677], [1.696, 5.519, 0.058], [4.175, 8.199, 4.985], [4.546, 8.819, 2.276], [9.071, 0.598, 1.403], [0.112, 9.759, 9.393], [9.422, 1.881, 7.549], [8.919, 7.463, 3.506], [5.797, 3.879, 8.033], [2.186, 4.432, 4.203], [1.408, 0.913, 6.03], [1.45, 7.329, 4.827], [4.034, 3.525, 0.097]], "Y": [[3.542, 5.614, 6.966], [4.332, 2.464, 5.117], [9.162, 3.888, 4.19], [8.426, 6.966, 10.207], [1.301, 8.62, 1.971]]}}, "run_times": ["a learned potential's quench at 7 K/ps in LAMMPS, 4 melts to a run, 4 runs (399 atoms): 3,519 to 4,488 s each on 4 vCPUs (AMD EPYC).", "a learned potential's quench of 6 small cells in LAMMPS (81 atoms): 326 s on 4 vCPUs (AMD EPYC).", "r²SCAN relaxation, 6 runs (78 to 81 atoms): 34 to 111 s each on 16 vCPUs (Intel Xeon).", "r²SCAN single point, 6 runs (78 to 81 atoms): 7 to 17 s each on 16 vCPUs (Intel Xeon).", "HSE06 single point, 6 runs (78 to 81 atoms): 18 to 52 s each on 16 vCPUs (Intel Xeon)."]}